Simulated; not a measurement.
{"material": "amorphous Si₆₅La₃₅ oxide", "family": "silicate, aluminate and oxynitride glasses", "design": {"Al": 0, "Mg": 0, "Sr": 0, "La": 35, "Y": 0, "Sc": 0, "Ta": 0, "Ti": 0, "nitrogen": 0}, "nominal_atomic_percent": {"Si": 23.01, "La": 12.39, "O": 64.6}, "method": "One small cell of this glass, which a learned potential quenched from the melt. r²SCAN in the DFT code relaxed the atoms without spin, in a cell whose volume the potential had set, and HSE06 was run on the result. A gap lies between a cell's highest filled and lowest empty levels at Γ, so tail and defect states count. The formation energy is from the elements' crystals and O₂ and N₂ molecules, with no correction. The quench is many orders of magnitude faster than any real melt's, and the glass has no hydrogen or pores, so a deposited film may be denser or lighter. This composition may crystallise or unmix when it is really melted.", "check_against_measurements": "None of these values has been checked against measurements.", "atoms_in_the_cell": {"La": 10, "O": 51, "Si": 18}, "shows_crystalline_order": false, "formation_energy_ev_per_atom": -3.214, "r2scan_gap_ev": 4.45, "hse06_gap_ev": 5.542, "relaxation": {"converged": true, "steps": 7, "energy_change_ev": -0.15, "largest_force_left_ev_per_angstrom": 0.052}, "structure_from_the_learned_potential": {"cubic_cell_side_angstrom": 10.565, "positions_angstrom": {"La": [[5.14, 0.067, 0.242], [1.732, 9.007, 5.083], [9.908, 5.631, 2.66], [0.281, 1.952, 3.793], [7.988, 2.585, 1.088], [5.188, 6.873, 4.562], [2.034, 2.411, 8.531], [9.505, 5.355, 8.957], [6.913, 0.339, 3.709], [4.465, 3.365, 2.643]], "O": [[3.077, 10.187, 1.122], [4.146, 1.299, 8.997], [8.271, 5.124, 0.47], [3.627, 8.351, 6.466], [10.149, 5.404, 6.496], [4.742, 8.436, 9.001], [9.367, 9.909, 0.035], [6.72, 6.672, 1.877], [1.17, 10.241, 3.099], [7.504, 4.015, 6.009], [8.992, 8.015, 1.894], [8.463, 3.889, 3.384], [7.679, 9.152, 8.683], [0.152, 3.534, 1.672], [6.732, 9.347, 1.345], [10.467, 7.395, 4.771], [5.377, 10.314, 7.318], [5.999, 4.167, 1.034], [2.486, 7.999, 2.684], [6.231, 8.044, 6.774], [3.781, 5.779, 2.861], [3.608, 1.445, 6.491], [6.973, 8.454, 3.739], [7.444, 0.954, 9.909], [3.659, 10.223, 4.49], [8.227, 9.795, 6.172], [0.627, 4.453, 4.324], [5.941, 6.265, 9.946], [1.586, 5.696, 1.381], [6.149, 2.214, 7.384], [4.762, 5.679, 6.343], [8.749, 7.371, 7.001], [8.782, 1.212, 2.87], [9.556, 0.351, 8.226], [2.706, 2.158, 4.042], [0.12, 0.21, 5.759], [2.771, 3.293, 0.844], [0.866, 3.102, 6.611], [6.032, 4.753, 3.957], [5.999, 1.544, 1.847], [9.793, 7.307, 10.042], [3.508, 6.217, 8.632], [8.291, 3.442, 8.441], [8.523, 1.756, 6.255], [8.216, 6.072, 4.712], [0.855, 8.697, 0.958], [0.867, 4.188, 9.789], [2.15, 5.489, 6.394], [3.699, 7.124, 0.52], [3.532, 3.785, 7.876], [5.255, 1.783, 4.486]], "Si": [[7.613, 2.855, 7.122], [9.342, 0.396, 6.601], [4.865, 1.277, 7.552], [9.414, 6.633, 5.692], [1.399, 4.1, 0.771], [8.466, 10.42, 9.378], [1.929, 9.437, 1.923], [7.508, 4.543, 4.504], [3.768, 1.218, 4.839], [4.855, 8.779, 7.379], [4.473, 6.943, 9.673], [0.908, 4.539, 5.91], [2.896, 6.625, 1.842], [3.549, 5.262, 7.28], [7.704, 8.613, 7.167], [6.697, 5.553, 0.663], [9.898, 8.476, 0.541], [7.347, 8.152, 2.192]]}}, "structure_relaxed_by_dft": {"cubic_cell_side_angstrom": 10.565, "positions_angstrom": {"La": [[5.111, 0.042, 0.216], [1.741, 9.105, 5.12], [9.946, 5.653, 2.699], [0.249, 1.981, 3.759], [7.946, 2.579, 1.057], [5.122, 6.862, 4.574], [2.055, 2.446, 8.562], [9.491, 5.35, 8.943], [6.871, 0.314, 3.66], [4.459, 3.358, 2.637]], "O": [[3.04, 10.167, 1.12], [4.145, 1.308, 8.992], [8.276, 5.143, 0.45], [3.633, 8.339, 6.486], [10.244, 5.471, 6.544], [4.749, 8.418, 9.003], [9.331, 9.922, 0.055], [6.663, 6.66, 1.861], [1.16, 10.232, 3.119], [7.533, 4.028, 6.002], [8.934, 7.984, 1.861], [8.459, 3.897, 3.356], [7.71, 9.114, 8.676], [0.134, 3.558, 1.693], [6.658, 9.349, 1.435], [10.499, 7.45, 4.79], [5.375, 10.312, 7.342], [6.014, 4.161, 1.042], [2.488, 7.984, 2.683], [6.239, 8.068, 6.755], [3.766, 5.756, 2.863], [3.597, 1.409, 6.475], [6.964, 8.38, 3.775], [7.386, 0.917, 9.883], [3.697, 10.212, 4.48], [8.27, 9.796, 6.182], [0.648, 4.463, 4.349], [5.946, 6.243, 9.933], [1.579, 5.704, 1.373], [6.133, 2.215, 7.333], [4.869, 5.663, 6.4], [8.739, 7.357, 6.984], [8.751, 1.228, 2.836], [9.53, 0.366, 8.239], [2.67, 2.123, 4.042], [0.145, 0.27, 5.805], [2.73, 3.276, 0.861], [0.895, 3.16, 6.676], [6.05, 4.812, 3.973], [5.968, 1.541, 1.81], [9.799, 7.331, 9.996], [3.515, 6.188, 8.632], [8.286, 3.408, 8.441], [8.525, 1.766, 6.239], [8.342, 6.038, 4.691], [0.803, 8.689, 0.991], [0.817, 4.181, 9.805], [2.26, 5.481, 6.329], [3.716, 7.104, 0.519], [3.574, 3.772, 7.866], [5.235, 1.812, 4.444]], "Si": [[7.605, 2.858, 7.108], [9.344, 0.423, 6.618], [4.846, 1.282, 7.543], [9.479, 6.652, 5.706], [1.379, 4.103, 0.774], [8.438, 10.411, 9.375], [1.905, 9.421, 1.937], [7.529, 4.562, 4.494], [3.77, 1.219, 4.818], [4.864, 8.777, 7.383], [4.482, 6.921, 9.666], [0.964, 4.568, 5.928], [2.901, 6.611, 1.839], [3.612, 5.252, 7.275], [7.715, 8.61, 7.148], [6.706, 5.544, 0.659], [9.85, 8.467, 0.531], [7.3, 8.118, 2.216]]}}, "run_times": ["a learned potential's quench at 7 K/ps in LAMMPS, 4 melts to a run, 4 runs (401 to 404 atoms): 3,868 to 3,983 s each on 4 vCPUs (AMD EPYC).", "a learned potential's quench of 6 small cells in LAMMPS (79 atoms): 225 s on 4 vCPUs (AMD EPYC).", "r²SCAN relaxation, 6 runs (79 to 82 atoms): 27 to 61 s each on 16 vCPUs (AMD EPYC, Intel Xeon).", "r²SCAN single point, 6 runs (79 to 82 atoms): 8 to 36 s each on 16 vCPUs (AMD EPYC, Intel Xeon).", "HSE06 single point, 6 runs (79 to 82 atoms): 58 to 139 s each on 16 vCPUs (AMD EPYC, Intel Xeon)."]}